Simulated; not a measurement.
{"formula": "Mg2RhIn3", "space_group": "Pmma", "property": "Bader charges", "method": {"name": "r²SCAN, with Bader's analysis of the density", "program": "our DFT code", "known_error": "In our tests on over 100 crystals, our DFT code's and VASP's mean charges of an element differed by 0.01 e in the median, and by about 0.3 e at most, in perchlorates, where our DFT code's match a calculation with all the electrons."}, "notes": ["Sites are numbered by element in the order of the structure's list, and are given only where an element's atoms differ by 0.05 e or more.", "A Bader charge is not an oxidation state: in a salt it's usually smaller, and in an alloy it also counts how the atoms share the space.", "Our own script averages the atoms' charges, and gives any maximum of the density on a bond between two like atoms of a non-metal or metalloid to those atoms.", "Electrons between the atoms, as in an electride, count as an atom's unless the density has a maximum there."], "structure": {"cell": {"a": 9.045, "b": 3.82, "c": 7.307}, "sites": [["Mg", "2a", 0, 0, 0], ["Mg", "2e", 0.25, 0, 0.4301], ["Rh", "2e", 0.25, 0, 0.8033], ["In", "2f", 0.25, 0.5, 0.0846], ["In", "4j", 0.0555, 0.5, 0.686]], "relaxed_in": "r²SCAN", "starting_structure": "a guess, made by putting other elements into another crystal's structure, and relaxing or resizing it with learned potentials"}, "values": {"mean_charges_e": {"Mg": 1.51, "Rh": -1.72, "In": -0.43}, "charges_of_unlike_sites_e": {"Mg1": 1.54, "Mg2": 1.49, "In1": -0.7, "In2": -0.3}, "mean_basin_volumes_Å3": {"Mg": 7.5, "Rh": 25.8, "In": 28.5}}, "ground_state": {"method": "r²SCAN", "program": "our DFT code", "energy_above_hull_meV_per_atom": 0, "magnetic_order": "none"}, "run_times": {"this_property": ["Our DFT code, r²SCAN single point with Bader charges (12 atoms, 360 k-points): 11 s on 16 vCPUs (AMD EPYC)."]}}